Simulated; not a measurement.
{"series": "added HF, on bare amorphous HfO₂", "what_changes": "the coverage", "about": "These values are gathered from the members' own records, and the series may have further members that aren't given here. A pair of members is compared in the methods that have both. The methods disagree on it if two put it in opposite orders, each by more than any stated margin, and it's otherwise too close to tell if one is within that margin. Signs are counted likewise. A percentage is null where the mean size is within the margin. Agreement between methods doesn't show that they're right.", "quantities": [{"quantity": "the mean energy of HF(g) → HF(surface, split or whole), in eV", "methods_and_checks": ["r²SCAN+rVV10, on the lowest structures that a search on learned potentials and DFT's relaxations found. A mean or a change counts from the starting surface. RPBE, rev-vdW-DF2 and HSE06 are single points on the r²SCAN+rVV10 structures and lattice, and of those only rev-vdW-DF2 has dispersion. The cell keeps the untreated lattice, so a modified layer can be strained. Energies have no zero-point, thermal or spin–orbit terms, and none is a barrier. These values haven't been checked against measurements."], "members": [{"member": "0.8 per nm²", "note": "The added atoms lie on the surface, and break none of its back bonds. Still whole: 0 of the 1 HF.", "r²SCAN+rVV10": -2.87, "RPBE": -2.1, "rev-vdW-DF2": -2.58, "HSE06": -2.62}, {"member": "2.5 per nm²", "note": "Back bonds broken in the cell: 4. Added atoms that lie beneath a neighbour, other than H on N, O or a halogen: 0. Atoms other than H, N, O, S and halogens that lie over 1.2 Å from the starting places that they best match: 1 Hf (up to 1.5 Å). Still whole: 0 of the 3 HF. New bonds among the surface's own atoms: 3 Hf–O. A structure with no broken back bond, and no added atom beneath a neighbour, is within 0.01 eV for each added atom, which is too near to rank.", "r²SCAN+rVV10": -2.22, "RPBE": -1.58, "rev-vdW-DF2": -1.97, "HSE06": -1.97}, {"member": "5.0 per nm²", "note": "Back bonds broken in the cell: 5. Added atoms that lie beneath a neighbour, other than H on N, O or a halogen: 0. Atoms other than H, N, O, S and halogens that lie over 1.2 Å from the starting places that they best match: 1 Hf (up to 3.0 Å). Still whole: 0 of the 6 HF. New bonds among the surface's own atoms: 5 Hf–O.", "r²SCAN+rVV10": -2.02, "RPBE": -1.38, "rev-vdW-DF2": -1.78, "HSE06": -1.75}, {"member": "7.5 per nm²", "note": "Back bonds broken in the cell: 10. Added atoms that lie beneath a neighbour, other than H on N, O or a halogen: 0. Atoms other than H, N, O, S and halogens that lie over 1.2 Å from the starting places that they best match: 2 Hf (up to 3.0 Å). Still whole: 0 of the 9 HF. New bonds among the surface's own atoms: 6 Hf–O. Formed, and still on the surface: 2 H₂O (2 bonded to an atom of the surface).", "r²SCAN+rVV10": -1.81, "RPBE": -1.11, "rev-vdW-DF2": -1.57, "HSE06": -1.5}, {"member": "10.0 per nm²", "note": "Back bonds broken in the cell: 12. Added atoms that lie beneath a neighbour, other than H on N, O or a halogen: 0. Atoms other than H, N, O, S and halogens that lie over 1.2 Å from the starting places that they best match: 2 Hf (up to 2.9 Å). Still whole: 1 of the 12 HF. New bonds among the surface's own atoms: 4 Hf–O. Formed, and still on the surface: 4 H₂O (3 bonded to an atom of the surface).", "r²SCAN+rVV10": -1.64, "RPBE": -1.0, "rev-vdW-DF2": -1.43, "HSE06": -1.35}, {"member": "15.1 per nm²", "note": "Back bonds broken in the cell: 19. Added atoms that lie beneath a neighbour, other than H on N, O or a halogen: 3. Atoms other than H, N, O, S and halogens that lie over 1.2 Å from the starting places that they best match: 3 Hf (up to 3.6 Å; 2 lifted by over 1.5 Å, and at most 2.6). Still whole: 0 of the 18 HF. New bonds among the surface's own atoms: 3 Hf–O. Formed, and still on the surface: 5 H₂O (3 bonded to an atom of the surface) and 1 H₃O⁺.", "r²SCAN+rVV10": -1.44, "RPBE": -0.94, "rev-vdW-DF2": -1.27, "HSE06": -1.21}], "agreement": {"margin": 0.03, "all methods": {"on_each_member's_sign": {"agree": 6, "disagree": 0}, "on_each_pair's_order": {"agree": 15, "disagree": 0}}, "RPBE against r²SCAN+rVV10": {"on_each_member's_sign": {"agree": 6, "disagree": 0}, "on_each_pair's_order": {"agree": 15, "disagree": 0}, "mean_difference": 0.648, "mean_absolute_difference_as_percent_of_the_mean_size": 32.4, "mean_absolute_difference_in_changes_between_members_as_percent_of_their_mean_size": 16.8}, "rev-vdW-DF2 against r²SCAN+rVV10": {"on_each_member's_sign": {"agree": 6, "disagree": 0}, "on_each_pair's_order": {"agree": 15, "disagree": 0}, "mean_difference": 0.233, "mean_absolute_difference_as_percent_of_the_mean_size": 11.7, "mean_absolute_difference_in_changes_between_members_as_percent_of_their_mean_size": 7.9}, "HSE06 against r²SCAN+rVV10": {"on_each_member's_sign": {"agree": 6, "disagree": 0}, "on_each_pair's_order": {"agree": 15, "disagree": 0}, "mean_difference": 0.267, "mean_absolute_difference_as_percent_of_the_mean_size": 13.3, "mean_absolute_difference_in_changes_between_members_as_percent_of_their_mean_size": 5.9}}}, {"quantity": "the rise of the vacuum level over the slab's inside, in eV", "methods_and_checks": [{"for": ["0.8 per nm²"], "about": "r²SCAN+rVV10, on the lowest structures that a search on learned potentials and DFT's relaxations found. A mean or a change counts from the starting surface. RPBE, rev-vdW-DF2 and HSE06 are single points on the r²SCAN+rVV10 structures and lattice, and of those only rev-vdW-DF2 has dispersion. The cell keeps the untreated lattice, so a modified layer can be strained. Energies have no zero-point, thermal or spin–orbit terms, and none is a barrier. These values haven't been checked against measurements."}, {"for": ["2.5 per nm²", "5.0 per nm²", "7.5 per nm²", "10.0 per nm²", "15.1 per nm²"], "about": "r²SCAN+rVV10, on the lowest structures that a search on learned potentials and DFT's relaxations found. A mean or a change counts from the starting surface. RPBE, rev-vdW-DF2 and HSE06 are single points on the r²SCAN+rVV10 structures and lattice, and of those only rev-vdW-DF2 has dispersion. The cell keeps the untreated lattice, so a modified layer can be strained. Energies have no zero-point, thermal or spin–orbit terms, and none is a barrier. These values haven't been checked against measurements. A rebuilt layer's shift of levels depends on the structure that its search ended in, which all the methods share. In 76 such layers a second search moved it by a mean 22% (0.24 eV) in r²SCAN+rVV10, and by up to 2 eV, with a change of sign. It moved 78 plain overlayers' shifts by a mean 4%, and seven of those by 0.05 to 0.5 eV."}], "members": [{"member": "0.8 per nm²", "r²SCAN+rVV10": -0.05, "RPBE": -0.05, "rev-vdW-DF2": -0.07, "HSE06": -0.04}, {"member": "2.5 per nm²", "r²SCAN+rVV10": -0.67, "RPBE": -0.61, "rev-vdW-DF2": -0.65, "HSE06": -0.69}, {"member": "5.0 per nm²", "r²SCAN+rVV10": -0.34, "RPBE": -0.29, "rev-vdW-DF2": -0.36, "HSE06": -0.3}, {"member": "7.5 per nm²", "r²SCAN+rVV10": -0.04, "RPBE": -0.02, "rev-vdW-DF2": -0.08, "HSE06": 0.02}, {"member": "10.0 per nm²", "r²SCAN+rVV10": -0.14, "RPBE": -0.12, "rev-vdW-DF2": -0.19, "HSE06": -0.07}, {"member": "15.1 per nm²", "r²SCAN+rVV10": 0.07, "RPBE": 0.11, "rev-vdW-DF2": 0.03, "HSE06": 0.13}], "agreement": {"margin": 0.03, "all methods": {"on_each_member's_sign": {"agree": 4, "disagree": 0, "too_close_to_tell": 2}, "on_each_pair's_order": {"agree": 13, "disagree": 0, "too_close_to_tell": 2}}, "RPBE against r²SCAN+rVV10": {"on_each_member's_sign": {"agree": 5, "disagree": 0, "too_close_to_tell": 1}, "on_each_pair's_order": {"agree": 14, "disagree": 0, "too_close_to_tell": 1}, "mean_difference": 0.0317, "mean_absolute_difference_as_percent_of_the_mean_size": 14.5, "mean_absolute_difference_in_changes_between_members_as_percent_of_their_mean_size": 8.7}, "rev-vdW-DF2 against r²SCAN+rVV10": {"on_each_member's_sign": {"agree": 5, "disagree": 0, "too_close_to_tell": 1}, "on_each_pair's_order": {"agree": 14, "disagree": 0, "too_close_to_tell": 1}, "mean_difference": -0.025, "mean_absolute_difference_as_percent_of_the_mean_size": 14.5, "mean_absolute_difference_in_changes_between_members_as_percent_of_their_mean_size": 9.2}, "HSE06 against r²SCAN+rVV10": {"on_each_member's_sign": {"agree": 5, "disagree": 0, "too_close_to_tell": 1}, "on_each_pair's_order": {"agree": 13, "disagree": 0, "too_close_to_tell": 2}, "mean_difference": 0.0367, "mean_absolute_difference_as_percent_of_the_mean_size": 19.8, "mean_absolute_difference_in_changes_between_members_as_percent_of_their_mean_size": 13.2}}}, {"quantity": "the energy to take off H₂O(g), in eV", "methods_and_checks": ["r²SCAN+rVV10. Each value is one local removal from the lowest structure that a search found, with ligands from within 5 Å. What stays behind was only relaxed, so a value is an upper bound, and can jump by several eV between members with the atom that was within reach and how well its hole heals. All the methods share those structures, so their agreement doesn't make such a jump a trend in etching. None has been checked against a measurement. RPBE, rev-vdW-DF2 and HSE06 are single points on the r²SCAN+rVV10 structures and lattice, and of those only rev-vdW-DF2 has dispersion. The cell keeps the untreated lattice, so a modified layer can be strained. Energies have no zero-point, thermal or spin–orbit terms, and none is a barrier."], "members": [{"member": "2.5 per nm²", "note": "Bonds cut: 2 Hf–O and 1 O–H. It had 1 of its 2 ligands, and took 1 from other atoms.", "r²SCAN+rVV10": 2.36, "RPBE": 1.51, "rev-vdW-DF2": 2.07, "HSE06": 2.05}, {"member": "5.0 per nm²", "note": "Bonds cut: 2 Hf–O and 1 O–H. It had 1 of its 2 ligands, and took 1 from other atoms.", "r²SCAN+rVV10": 2.26, "RPBE": 1.28, "rev-vdW-DF2": 1.94, "HSE06": 1.93}, {"member": "7.5 per nm²", "note": "Bonds cut: 1 Hf–O. It had 2 of its 2 ligands already.", "r²SCAN+rVV10": 0.9, "RPBE": 0.11, "rev-vdW-DF2": 0.7, "HSE06": 0.59}, {"member": "10.0 per nm²", "note": "Bonds cut: none. It had 2 of its 2 ligands already.", "r²SCAN+rVV10": 0.97, "RPBE": 0.46, "rev-vdW-DF2": 0.87, "HSE06": 0.74}, {"member": "15.1 per nm²", "note": "Bonds cut: none. It had 2 of its 2 ligands already.", "r²SCAN+rVV10": 0.88, "RPBE": 0.4, "rev-vdW-DF2": 0.8, "HSE06": 0.64}], "agreement": {"margin": 0.03, "all methods": {"on_each_member's_sign": {"agree": 5, "disagree": 0}, "on_each_pair's_order": {"agree": 9, "disagree": 0, "too_close_to_tell": 1}}, "RPBE against r²SCAN+rVV10": {"on_each_member's_sign": {"agree": 5, "disagree": 0}, "on_each_pair's_order": {"agree": 9, "disagree": 0, "too_close_to_tell": 1}, "mean_difference": -0.722, "mean_absolute_difference_as_percent_of_the_mean_size": 49.0, "mean_absolute_difference_in_changes_between_members_as_percent_of_their_mean_size": 31.0}, "rev-vdW-DF2 against r²SCAN+rVV10": {"on_each_member's_sign": {"agree": 5, "disagree": 0}, "on_each_pair's_order": {"agree": 9, "disagree": 0, "too_close_to_tell": 1}, "mean_difference": -0.198, "mean_absolute_difference_as_percent_of_the_mean_size": 13.4, "mean_absolute_difference_in_changes_between_members_as_percent_of_their_mean_size": 15.5}, "HSE06 against r²SCAN+rVV10": {"on_each_member's_sign": {"agree": 5, "disagree": 0}, "on_each_pair's_order": {"agree": 9, "disagree": 0, "too_close_to_tell": 1}, "mean_difference": -0.284, "mean_absolute_difference_as_percent_of_the_mean_size": 19.3, "mean_absolute_difference_in_changes_between_members_as_percent_of_their_mean_size": 6.2}}}, {"quantity": "the energy to take off HfF₄(g), in eV", "methods_and_checks": ["r²SCAN+rVV10. Each value is one local removal from the lowest structure that a search found, with ligands from within 5 Å. What stays behind was only relaxed, so a value is an upper bound, and can jump by several eV between members with the atom that was within reach and how well its hole heals. All the methods share those structures, so their agreement doesn't make such a jump a trend in etching. None has been checked against a measurement. RPBE, rev-vdW-DF2 and HSE06 are single points on the r²SCAN+rVV10 structures and lattice, and of those only rev-vdW-DF2 has dispersion. The cell keeps the untreated lattice, so a modified layer can be strained. Energies have no zero-point, thermal or spin–orbit terms, and none is a barrier."], "members": [{"member": "5.0 per nm²", "note": "Bonds cut: 4 Hf–O and 3 Hf–F. It had 2 of its 4 ligands, and took 2 from other atoms. With the rest in its lowest known form it would be 6.26 eV in r²SCAN+rVV10.", "r²SCAN+rVV10": 7.04, "RPBE": 4.1, "rev-vdW-DF2": 6.09, "HSE06": 5.76}, {"member": "7.5 per nm²", "note": "Bonds cut: 2 Hf–O and 4 Hf–F. It had 4 of its 4 ligands already. With the rest in its lowest known form it would be 4.53 eV in r²SCAN+rVV10.", "r²SCAN+rVV10": 4.82, "RPBE": 1.81, "rev-vdW-DF2": 3.89, "HSE06": 3.5}, {"member": "10.0 per nm²", "note": "Bonds cut: 2 Hf–O and 4 Hf–F. It had 4 of its 4 ligands already. With the rest in its lowest known form it would be 3.66 eV in r²SCAN+rVV10.", "r²SCAN+rVV10": 4.02, "RPBE": 1.15, "rev-vdW-DF2": 3.11, "HSE06": 2.69}, {"member": "15.1 per nm²", "note": "Bonds cut: 1 Hf–O and 2 Hf–F. It had 4 of its 4 ligands already.", "r²SCAN+rVV10": 2.78, "RPBE": 0.89, "rev-vdW-DF2": 2.3, "HSE06": 1.9}], "agreement": {"margin": 0.03, "all methods": {"on_each_member's_sign": {"agree": 4, "disagree": 0}, "on_each_pair's_order": {"agree": 6, "disagree": 0}}, "RPBE against r²SCAN+rVV10": {"on_each_member's_sign": {"agree": 4, "disagree": 0}, "on_each_pair's_order": {"agree": 6, "disagree": 0}, "mean_difference": -2.68, "mean_absolute_difference_as_percent_of_the_mean_size": 57.4, "mean_absolute_difference_in_changes_between_members_as_percent_of_their_mean_size": 25.3}, "rev-vdW-DF2 against r²SCAN+rVV10": {"on_each_member's_sign": {"agree": 4, "disagree": 0}, "on_each_pair's_order": {"agree": 6, "disagree": 0}, "mean_difference": -0.818, "mean_absolute_difference_as_percent_of_the_mean_size": 17.5, "mean_absolute_difference_in_changes_between_members_as_percent_of_their_mean_size": 10.5}, "HSE06 against r²SCAN+rVV10": {"on_each_member's_sign": {"agree": 4, "disagree": 0}, "on_each_pair's_order": {"agree": 6, "disagree": 0}, "mean_difference": -1.2, "mean_absolute_difference_as_percent_of_the_mean_size": 25.8, "mean_absolute_difference_in_changes_between_members_as_percent_of_their_mean_size": 10.2}}}]}